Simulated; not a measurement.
{"formula": "Ba2Zr3O8", "space_group": "C2/m", "property": "phonon spectrum", "method": {"name": "harmonic phonons by finite displacements in r²SCAN", "program": "The DFT code for the forces and phonopy 4.13 for the interpolation, with our own scripts for the force constants and sums", "known_error": "In our tests of r²SCAN on insulators without moments, the highest optical frequency at Γ, without any longitudinal shift, was typically 1.3% from the measured one (91 crystals) and the entropy at 298 K 1.2% (62), with nine in ten within about 6 and 4%, but one soft polar mode was 30% too low."}, "notes": ["The force constants are from frozen waves at 6 distinct wavevectors, on a superlattice that is at least 11 Å across.", "The LO–TO splitting is from Born charges and ε∞ found by perturbation theory with r²SCAN.", "The sums over the modes are given whether or not the crystal survives to each temperature, and leave out anharmonicity and thermal expansion.", "An instability between the calculated wavevectors could be missed, as could a weak one to a uniform strain.", "The Debye temperature is that of a Debye spectrum with the same mean frequency, and can lie far from the usual one, which rests on the sound waves.", "The dispersion's lines are in the reciprocal axes of the conventional cell, and run from Γ up to the wave that doubles the primitive cell. A point with * is interpolated, which is least sure for the lowest branches, and can make a real mode imaginary. At ζ = 0 the longitudinal modes have their shift for that direction.", "Wavevectors q are in the reciprocal axes of the conventional cell.", "The remaining notes are on the crystal's structure and ground state.", "The gap in r²SCAN is typically 20 to 30% too narrow, by our tests."], "values": {"has_imaginary_modes": false, "highest_frequency_cm-1": 662, "optical_frequencies_at_gamma_cm-1": [94, 105, 106, 110, 113, 126, 138, 139, 172, 181, 219, 232, 252, 252, 278, 282, 297, 312, 329, 342, 344, 390, 400, 418, 426, 428, 441, 459, 474, 494, 494, 527, 541, 614, 625, 649], "frequencies_at_zone_boundary_cm-1": {"q = (1/2, 1/2, 1/2)": [50, 74, 83, 92, 96, 102, 108, 116, 132, 158, 160, 188, 204, 215, 251, 253, 255, 269, 286, 305, 315, 318, 344, 355, 373, 394, 413, 418, 452, 461, 495, 497, 499, 510, 551, 566, 623, 652, 656], "q = (1, 0, 0)": [55, 60, 77, 86, 94, 105, 120, 123, 128, 136, 151, 170, 171, 217, 220, 251, 260, 264, 282, 304, 313, 320, 342, 362, 391, 398, 420, 423, 426, 450, 461, 493, 494, 515, 541, 616, 631, 634, 651], "q = (1/2, 1/2, 0)": [58, 70, 70, 94, 94, 104, 112, 119, 127, 150, 173, 176, 192, 201, 219, 256, 262, 278, 296, 298, 322, 335, 336, 386, 387, 411, 420, 420, 447, 459, 472, 493, 507, 517, 568, 572, 618, 637, 654], "q = (1, 0, 1/2)": [64, 64, 74, 92, 93, 107, 108, 109, 134, 134, 140, 192, 192, 205, 215, 234, 245, 258, 295, 305, 320, 328, 344, 354, 396, 424, 425, 427, 447, 468, 472, 473, 484, 522, 558, 574, 622, 648, 658], "q = (0, 0, 1/2)": [74, 78, 79, 97, 101, 103, 103, 119, 130, 133, 136, 193, 201, 206, 224, 238, 245, 248, 289, 309, 320, 326, 338, 355, 393, 411, 427, 428, 472, 472, 478, 485, 501, 504, 560, 566, 620, 641, 659]}, "dispersion_cm-1": {"(ζ, 0, 0)": {"ζ = 0": [0, 0, 0, 94, 105, 106, 110, 113, 126, 138, 172, 181, 191, 219, 232, 252, 255, 279, 282, 297, 312, 329, 342, 345, 390, 400, 418, 426, 432, 459, 462, 474, 494, 527, 530, 614, 625, 638, 649], "ζ = 1/2*": [22, 38, 72, 95, 95, 104, 109, 110, 132, 134, 168, 177, 179, 218, 225, 254, 259, 268, 281, 300, 313, 324, 343, 355, 389, 398, 419, 426, 429, 455, 460, 483, 494, 522, 536, 615, 628, 636, 650], "ζ = 1": [55, 60, 77, 86, 94, 105, 120, 123, 128, 136, 151, 170, 171, 217, 220, 251, 260, 264, 282, 304, 313, 320, 342, 362, 391, 398, 420, 423, 426, 450, 461, 493, 494, 515, 541, 616, 631, 634, 651]}, "(0, ζ, 0)": {"ζ = 0": [0, 0, 0, 94, 105, 106, 110, 113, 126, 138, 139, 181, 201, 219, 232, 252, 253, 278, 297, 312, 329, 342, 344, 384, 390, 400, 426, 428, 441, 456, 474, 494, 494, 527, 541, 594, 625, 649, 649], "ζ = 1/2*": [59, 62, 85, 86, 91, 103, 115, 116, 127, 154, 172, 175, 193, 202, 219, 259, 260, 278, 298, 298, 326, 328, 334, 386, 391, 408, 417, 424, 456, 459, 474, 478, 513, 517, 569, 569, 618, 639, 656], "ζ = 1": [55, 60, 77, 86, 94, 105, 120, 123, 128, 136, 151, 170, 171, 217, 220, 251, 260, 264, 282, 304, 313, 320, 342, 362, 391, 398, 420, 423, 426, 450, 461, 493, 494, 515, 541, 616, 631, 634, 651]}, "(0, 0, ζ)": {"ζ = 0": [0, 0, 0, 94, 105, 106, 110, 114, 126, 138, 141, 172, 181, 219, 232, 252, 274, 282, 286, 312, 329, 342, 343, 362, 390, 400, 418, 426, 437, 459, 474, 493, 494, 527, 541, 614, 625, 649, 649], "ζ = 1/4*": [45, 48, 78, 91, 99, 105, 106, 124, 129, 136, 142, 157, 186, 221, 234, 245, 260, 261, 289, 304, 330, 335, 349, 355, 387, 399, 423, 430, 445, 465, 480, 490, 493, 521, 543, 604, 618, 647, 657], "ζ = 1/2": [74, 78, 79, 97, 101, 103, 103, 119, 130, 133, 136, 193, 201, 206, 224, 238, 245, 248, 289, 309, 320, 326, 338, 355, 393, 411, 427, 428, 472, 472, 478, 485, 501, 504, 560, 566, 620, 641, 659]}}, "density_of_states": {"bin_width_cm-1": 40, "percent_of_modes": [0, 6, 13, 8, 5, 5, 8, 6, 8, 5, 7, 7, 7, 3, 2, 4, 4]}, "mean_frequency_cm-1": 314, "mean_frequency_by_element_cm-1": {"Ba": 106, "Zr": 220, "O": 402}, "debye_temperature_of_the_mean_frequency_K": 603, "widest_gap_cm-1": 0, "zero_point_energy_meV_per_atom": 58.5, "vibrational_free_energy_meV_per_atom": {"50 K": 58, "100 K": 56, "200 K": 45, "298 K": 26, "600 K": -71, "1000 K": -255}, "vibrational_entropy_J_per_K_mol_atoms": {"50 K": 2.0, "100 K": 6.3, "200 K": 15.1, "298 K": 22.4, "600 K": 37.9, "1000 K": 50.1}, "isochoric_heat_capacity_J_per_K_mol_atoms": {"50 K": 4.0, "100 K": 9.1, "200 K": 16.4, "298 K": 20.1, "600 K": 23.5, "1000 K": 24.4}, "isochoric_specific_heat_at_298_K_J_per_g_K": 0.385, "mean_on_site_force_constant_N_per_m": {"Ba": 110, "Zr": 352, "O": 173}, "rms_displacement_along_one_axis_at_298_K_Å": {"Ba": 0.088, "Zr": 0.075, "O": 0.09}, "rms_displacement_along_one_axis_at_0_K_Å": {"Ba": 0.037, "Zr": 0.035, "O": 0.057}, "rms_displacement_by_axis_at_298_K_Å": {"Ba": {"a": 0.082, "b": 0.089, "c": 0.093}, "Zr": {"a": 0.081, "b": 0.073, "c": 0.068}, "O": {"a": 0.092, "b": 0.09, "c": 0.088}}}, "structure": {"cell": {"a": 12.541, "b": 6.629, "c": 5.563, "beta": 110.55}, "sites": [["Ba", "4i", 0.2814, 0, 0.8352], ["Zr", "2a", 0, 0, 0], ["Zr", "4h", 0, 0.2618, 0.5], ["O", "4i", 0.0912, 0, 0.4027], ["O", "4i", 0.3992, 0, 0.5273], ["O", "8j", 0.0957, 0.2146, 0.8858]], "relaxed_in": "r²SCAN", "starting_structure": "a guess, made by putting other elements into a known structure and scaling its cell"}, "ground_state": {"method": "r²SCAN", "program": "dft", "energy_above_hull_meV_per_atom": 91, "magnetic_order": "none"}, "notes_on_the_results": {"notes": ["The optical frequencies at Γ are without the shift of the longitudinal modes, which takes none above the highest.", "The zone's boundary is listed only where a wave doubles the cell. The softest mode there has 54% of its kinetic energy on Ba, 29% on Zr and 16% on O. O moves furthest.", "The spectrum has no gap wider than 6 cm⁻¹."]}, "run_times": {"this_property": ["r²SCAN single point, 106 runs: from 13 s (13 atoms, 48 k-points) to 38 s (26 atoms, 24 k-points) on 4 vCPUs (AMD EPYC), summing to 50 min.", "r²SCAN DFPT permittivity and Born charges with their ground state (13 atoms, 48 k-points, further k-points of its own for the field's response): 13 s on 16 vCPUs (AMD EPYC).", "phonopy, phonon spectrum and thermal properties from given force constants (13 atoms): 5 s on 4 vCPUs (AMD EPYC).", "phonopy, phonon density of states from given force constants (13 atoms): 3 s on 4 vCPUs (AMD EPYC).", "phonopy, phonon dispersion from given force constants (13 atoms): 1 s on 4 vCPUs (AMD EPYC).", "Together these used 3.4 vCPU-hours."]}}